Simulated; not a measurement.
{"film": "amorphous In–Ga–Zn oxide (In:Ga:Zn = 2:1:3)", "defect": "an oxygen vacancy", "series": "Oxygen vacancies in amorphous In–Ga–Zn oxide (In:Ga:Zn = 2:1:3), from site to site", "method": "Plane-wave PAW DFT in our DFT code, at the one k-point (¼, ¼, ¼) and at the film's own fixed lattice. r²SCAN found the structures, with the middle of a smooth cutoff at 330 eV in the searches and then at 540 eV. HSE06, DD-PBE0 and HISS are single points at those structures, at 510 eV. DD-PBE0 has 1/ε∞ = 0.26 of exact exchange, by the film's calculated ε∞, and HISS is a double range-separated hybrid. An even number of electrons was relaxed without spin, and then tested for a lower magnetic state in r²SCAN, but in the hybrids only at saddles with a narrow gap. \"HSE06, relaxed\" is no single point, but has each structure converged again in HSE06. At each charge DFT relaxed starting structures about the site, and for a full shell that stayed there a learned potential proposed more. The lowest form at the site was taken, which needn't be the lowest in the cell. Where hops were searched, it then settled, step by step, into any lower minimum that it reaches with its electrons kept, either over less than 0.2 eV or, if that minimum is no hop away, by a way no higher than its lowest hop. Values are for the settled form unless they say otherwise. A vacancy lies at that O site of the perfect film which is left over when all O are matched to those by the least movement, so it can move while trapped electrons stay on some of the same metals. An ionised one often settles at another site, and its main level then includes that move. Annealing, which wasn't done, would let an ionised one find lower sites and the glass close up further about it, and so raise its levels. A hop moves an O or H by over 1.5 Å to another site, or changes what an H is bonded to. It keeps any trapped electrons at every minimum and saddle on its way, and in r²SCAN has a barrier back of at least 0.15 eV. Its barrier is r²SCAN's highest saddle over the start, with no zero-point energy or correction for images. Where it has several, those within 0.1 eV of that one were tested too, and some lower ones, as where its prefactor is large. Its rate adds the waiting time over any of them that lengthens the wait by a quarter or more in some method. An untested one may still be the slowest. A rate is along that one way, and counts no time in any minimum but the start. A hop's end may fall further. A single hop may be undone, so these aren't the activation energies of diffusion. Climbing-image nudged elastic bands (NEBs) ran towards the likeliest neighbouring minima. A saddle was sought at each hump, and any that converged was relaxed down both sides, until saddles, or NEBs with no hump, joined the two ends, or a few rounds had run. The lowest hops found are given, with each sort of end in turn. Rates are from harmonic transition-state theory with quantum modes and no thermal expansion, times Skodje and Truhlar's tunnelling factor for a parabolic barrier. A prefactor is one saddle's rate divided by exp(−barrier/kT), so it includes the zero-point energy, which the barrier leaves out. Every method's rate has r²SCAN's prefactor, in which any other mode within 15 cm⁻¹ of zero counts as 15. The modes are the whole cell's, at the lower cutoff. Structures and charges are r²SCAN's. In, Ga and Zn count as bonded to O within 2.65, 2.35 and 2.5 Å, and to H within 2.45, 2.2 and 2.25. A bond to O is broken or made if it passes that by 0.15 Å on both sides. Coordinates are in Å from the O, the vacant site, the H or the middle of two H.", "film's_making": "The film is modelled by 7 cubic, periodic and stoichiometric cells of 162 atoms, with no surface and no hydrogen of their own. A learned potential cooled each from a melt, at 10 K/ps from 1,900 to 700 K, at no pressure. 3 more of this film's cells were dropped for beginning to crystallise. r²SCAN relaxed the cells to zero pressure, though a cube keeps a shear stress of about 1 GPa, and aged them: it put a vacancy (neutral, and +2) or a proton at each O, or a hydride beside each metal atom, relaxed, undid that and relaxed again, and kept any form that was over 0.04 eV lower with no O–O or metal–metal bond. A wider search can still find lower ones. A sputtered or ALD film isn't made so, and its structure may differ.", "known_errors": "At 34 sites r²SCAN's search was repeated with twice the effort and another seed. Of their 50 lowest barriers, 37 stayed within 0.05 eV. The rest moved by a median of 24%, and three several-fold, mostly as the defect began in another form. At the full cutoff and with opposite finite differences, 12 hops' r²SCAN prefactors moved by 0.08 of a decade (root mean square; 20%), but the harmonic approximation itself wasn't tested. Converged again in cells eight times as large, in r²SCAN at the lower cutoff, 61 barriers moved by 0.10 eV (root mean square; 12% of their mean), and most where the defect rearranges the film widely. Nine more had saddles whose filled level lay over r²SCAN's conduction edge or within 0.3 eV of it, and at least four of those ionised. Even with their electrons kept at the defect, the nine fell by 25% on average (17% in HSE06 at those structures), and two by over 75%. At the same structures, 31 r²SCAN barriers differed in VASP by 0.05 eV (root mean square; 6%). Against the RPA at the same structures, 36 barriers of defects with H were on average 12% lower in r²SCAN, and 7 to 8% in HSE06 and DD-PBE0, while HISS's scattered by 12%. For 24 of bare vacancies, the root mean square difference was 5% in HSE06 and DD-PBE0, 10% in r²SCAN and 14% in HISS. ", "lab_check": "We found no measured barrier or rate that is known to be this defect's, so these values are unchecked. Models of films' anneals and transistors' drift that were built on like calculations have missed their tests against measurements.", "cell": {"atoms": "In24 Ga12 Zn36 O90", "side_Å": 12.63, "film's_density_g/cm³": 6.06}, "site": "cell 2, site 127 (InGaZn2), an O that was chosen at random, apart from its cell's others", "charges": [{"charge": "+2", "start": {"vacant_O_site_in_the_perfect_film": {"its_metals_(and_how_many_O_each_has)": "Ga at 1.85 Å (4 O), Zn at 1.98 Å (4 O), In at 2.11 Å (6 O), Zn at 2.38 Å (6 O)", "Bader_charge_e": -1.29, "electron's_potential_energy_over_the_mean_at_O_eV": 0.02}}, "search": "12 relaxations at neighbouring places, 26 NEBs and 27 saddles", "hops": [{"hop": "the vacancy moves", "saddles_on_the_way": 2, "at_the_highest": "a rearrangement on the way", "film's_change": {"furthest_move": "O by 1.57 Å", "move_over_0.5_Å": "9 O, 1 Ga and 1 Zn", "bonds_broken": "3 In–O, 2 Ga–O and 4 Zn–O", "bonds_made": "1 In–O, 1 Ga–O and 2 Zn–O"}, "saddle": {"its_unstable_mode_moves_most": "Ga", "moving_O's_metals": "Zn at 1.91 Å (4 O), Ga at 1.99 Å (5 O), Zn at 2.00 Å (5 O)", "atoms_within_3.5_Å_of_the_moving_O_xyz": "O 0.00 0.00 0.00; Zn 0.60 -1.66 -0.74; Ga 1.68 1.01 -0.31; Zn -1.22 1.58 -0.05; O 0.64 2.34 0.49; Ga -0.92 -0.43 2.34; O 2.32 -0.49 -1.31; O -1.22 1.38 2.21; O 1.09 -2.73 0.77; O -1.81 -1.85 1.61; O -1.37 2.00 -2.12; Zn 0.37 1.61 -2.82; O 0.66 -1.03 3.03; O 0.04 -2.18 -2.54; O -3.27 0.19 -0.70", "imaginary_wavenumber_cm⁻¹": 110}, "end": {"metals_about_the_emptied_site": "InGaZn"}, "end_over_the_start_eV": {"r²SCAN": 0.12, "HSE06": 0.19, "DD-PBE0": 0.19, "HISS": 0.24, "HSE06, relaxed": 0.19}, "barrier_eV": {"r²SCAN": 0.57, "HSE06": 0.63, "DD-PBE0": 0.63, "HISS": 0.7, "HSE06, relaxed": 0.63}, "barrier's_range_across_methods": {"eV": 0.13, "percent_of_their_mean": 21}, "zero-point_change_eV": -0.03, "rates": {"100 °C": {"prefactor_THz": 18.0, "log10_of_the_rate_per_second": {"r²SCAN": 5.6, "HSE06": 4.8, "DD-PBE0": 4.7, "HISS": 3.8, "HSE06, relaxed": 4.7}, "range_in_decades": 1.8}, "250 °C": {"prefactor_THz": 17.0, "log10_of_the_rate_per_second": {"r²SCAN": 7.7, "HSE06": 7.2, "DD-PBE0": 7.1, "HISS": 6.5, "HSE06, relaxed": 7.1}, "range_in_decades": 1.3}, "400 °C": {"prefactor_THz": 16.0, "log10_of_the_rate_per_second": {"r²SCAN": 9.0, "HSE06": 8.5, "DD-PBE0": 8.5, "HISS": 8.0, "HSE06, relaxed": 8.5}, "range_in_decades": 1.0}}}, {"hop": "the vacancy moves", "saddles_on_the_way": 1, "film's_change": {"furthest_move": "O by 1.85 Å", "move_over_0.5_Å": "1 O", "bonds_broken": "2 Zn–O", "bonds_made": "1 Zn–O"}, "saddle": {"its_unstable_mode_moves_most": "O", "moving_O's_metals": "Ga at 1.82 Å (5 O), Zn at 1.86 Å (4 O)", "atoms_within_3.5_Å_of_the_moving_O_xyz": "O 0.00 0.00 0.00; Ga 0.58 -0.53 -1.64; Zn -1.10 1.08 1.05; Zn 0.29 -0.94 2.35; O 2.36 -0.17 -0.99; Zn -0.42 2.01 -1.54; O 0.44 1.12 2.37; O -1.39 -1.16 -2.04; O -2.69 -0.26 0.74; In 2.73 -1.31 0.70; O 0.31 0.93 -2.97; O 0.66 3.12 -0.35; Zn -2.97 -0.21 -1.38; O -0.82 -2.61 1.83; Zn 1.46 2.61 1.47; Ga -2.46 -1.99 1.33; O 1.01 -2.11 -2.53", "imaginary_wavenumber_cm⁻¹": 186}, "end": {"metals_about_the_emptied_site": "GaZn3"}, "end_over_the_start_eV": {"r²SCAN": 0.25, "HSE06": 0.27, "DD-PBE0": 0.28, "HISS": 0.31, "HSE06, relaxed": 0.28}, "barrier_eV": {"r²SCAN": 0.62, "HSE06": 0.63, "DD-PBE0": 0.64, "HISS": 0.66, "HSE06, relaxed": 0.65}, "barrier's_range_across_methods": {"eV": 0.04, "percent_of_their_mean": 6}, "zero-point_change_eV": -0.02, "rates": {"100 °C": {"prefactor_THz": 8.6, "log10_of_the_rate_per_second": {"r²SCAN": 4.6, "HSE06": 4.4, "DD-PBE0": 4.3, "HISS": 4.0, "HSE06, relaxed": 4.2}, "range_in_decades": 0.5}, "250 °C": {"prefactor_THz": 8.4, "log10_of_the_rate_per_second": {"r²SCAN": 6.9, "HSE06": 6.8, "DD-PBE0": 6.8, "HISS": 6.6, "HSE06, relaxed": 6.7}, "range_in_decades": 0.4}, "400 °C": {"prefactor_THz": 8.3, "log10_of_the_rate_per_second": {"r²SCAN": 8.3, "HSE06": 8.2, "DD-PBE0": 8.2, "HISS": 8.0, "HSE06, relaxed": 8.1}, "range_in_decades": 0.3}}}, {"hop": "the vacancy moves", "saddles_on_the_way": 2, "film's_change": {"furthest_move": "O by 2.23 Å", "move_over_0.5_Å": "6 O, 1 Ga and 1 Zn", "bonds_broken": "4 In–O, 2 Ga–O and 4 Zn–O", "bonds_made": "2 Ga–O and 3 Zn–O"}, "saddle": {"its_unstable_mode_moves_most": "O", "moving_O's_metals": "Zn at 1.91 Å (4 O), Zn at 1.92 Å (4 O), In at 1.99 Å (4 O)", "atoms_within_3.5_Å_of_the_moving_O_xyz": "O 0.00 0.00 0.00; Zn -0.33 1.46 1.20; Zn -0.44 -1.83 -0.41; In 1.71 0.50 -0.87; O -2.22 -1.44 0.38; O 1.61 1.63 1.55; O 1.81 -1.43 -1.77; O -1.43 0.78 2.68; O 1.17 2.00 -2.30; O -1.40 -2.16 -2.12; In 1.61 0.10 2.92; Ga -3.42 -0.15 -0.27; O -0.58 3.34 0.77", "imaginary_wavenumber_cm⁻¹": 75}, "end": {"metals_about_the_emptied_site": "In2Zn2"}, "end_over_the_start_eV": {"r²SCAN": -0.12, "HSE06": -0.3, "DD-PBE0": -0.32, "HISS": -0.56}, "barrier_eV": {"r²SCAN": 0.68, "HSE06": 0.48, "DD-PBE0": 0.46, "HISS": 0.21, "HSE06, relaxed": 0.47}, "barrier's_range_across_methods": {"eV": 0.47, "percent_of_their_mean": 101}, "zero-point_change_eV": 0.08, "other_saddles_that_slow_it": [{"over_r²SCAN's_highest_eV": {"r²SCAN": -0.11, "HSE06": 0.15, "DD-PBE0": 0.17, "HISS": 0.49}, "imaginary_wavenumber_cm⁻¹": 110, "zero-point_change_eV": -0.03, "prefactor_THz": {"100 °C": 18.0, "250 °C": 17.0, "400 °C": 16.0}}], "rates": {"100 °C": {"prefactor_THz": 1.6, "log10_of_the_rate_per_second": {"r²SCAN": 3.0, "HSE06": 4.8, "DD-PBE0": 4.7, "HISS": 3.8, "HSE06, relaxed": 4.8}, "range_in_decades": 1.8}, "250 °C": {"prefactor_THz": 2.6, "log10_of_the_rate_per_second": {"r²SCAN": 5.9, "HSE06": 7.1, "DD-PBE0": 7.1, "HISS": 6.5, "HSE06, relaxed": 7.1}, "range_in_decades": 1.3}, "400 °C": {"prefactor_THz": 3.2, "log10_of_the_rate_per_second": {"r²SCAN": 7.4, "HSE06": 8.4, "DD-PBE0": 8.4, "HISS": 8.0, "HSE06, relaxed": 8.4}, "range_in_decades": 1.0}}, "notes": ["At the end, relaxing in HSE06 led to another structure, with a move of 0.9 Å, so that has no value.", "Its rates count the other saddle given too, while the barrier and the prefactor beside them are those of r²SCAN's highest alone. A height over it is from single points at both saddles, as the search left them, with spin tested only at a narrow gap. Relaxed HSE06 takes HSE06's."]}]}, {"charge": "0", "start": {"vacant_O_site_in_the_perfect_film": {"its_metals_(and_how_many_O_each_has)": "Ga at 1.85 Å (4 O), Zn at 1.98 Å (4 O), In at 2.11 Å (6 O), Zn at 2.38 Å (6 O)", "Bader_charge_e": -1.29, "electron's_potential_energy_over_the_mean_at_O_eV": 0.02}, "trapped_electrons": {"of_the_highest_filled_level": "Ga with 4 O has 16% (and gains 0.47 e), In with 5 O has 12% (and gains 0.43 e), Zn with 4 O has 6% (and gains 0.08 e)", "closest_of_those_metals": "Ga–In at 2.80 Å, against 2.98 in the perfect film"}}, "search": "13 relaxations at neighbouring places, 13 NEBs and 17 saddles", "ionising": "It can give electrons to the conduction band. In r²SCAN the lowest such way found has its top 0.04 eV over the start. That is only an upper bound, and has no rate, since the band lies well over its true edge at this k-point.", "hops": "None with a converged saddle and its electrons trapped all the way was found within about 3.5 eV, which doesn't show that there is none."}], "note_on_the_runs": "A run of rough relaxations has up to four, with the time of all and the steps of the longest.", "run_times": ["rough r²SCAN relaxations of a search, in our DFT code, 7 runs (161 atoms): 46 to 321 s each on 8 vCPUs (AMD EPYC).", "rough r²SCAN bands, with their saddles and descents, in our DFT code, 39 runs (161 atoms): 73 to 1,123 s each on 8 vCPUs (AMD EPYC, AMD EPYC 9755, Intel Xeon).", "r²SCAN saddle search and single point, in our DFT code, 3 runs (161 atoms): 301 to 634 s each on 8 vCPUs (AMD EPYC 9755, Intel Xeon).", "single points in HSE06, DD-PBE0, HISS, with the search for lower states, in our DFT code (161 atoms): 65 s on one H100.", "HSE06 saddle search and single point, in our DFT code (161 atoms): 29 s on one H100.", "r²SCAN relaxation and single point, in our DFT code, 4 runs (161 atoms): 139 to 238 s each on 8 vCPUs (AMD EPYC, Intel Xeon).", "single points in HSE06, DD-PBE0, HISS, with the search for lower states, in our DFT code, 5 runs (161 atoms): 815 to 2,021 s each on 16 vCPUs (Intel Xeon).", "HSE06 relaxation and single point, in our DFT code, 3 runs (161 atoms): 401 to 1,198 s each on 16 vCPUs (AMD EPYC, Intel Xeon).", "the whole cell's rough r²SCAN force constants, by finite differences, in our DFT code, 3 runs (161 atoms): 9,562 to 23,830 s each on 4 vCPUs (AMD EPYC, Intel Xeon).", "the whole cell's rough r²SCAN force constants, by finite differences, in our DFT code (161 atoms): 176 s on one H100.", "HSE06 saddle search and single point, in our DFT code, 2 runs (161 atoms): 689 to 1,713 s each on 16 vCPUs (AMD EPYC, Intel Xeon).", "single points in r²SCAN, HSE06, DD-PBE0, HISS, with the search for lower states, in our DFT code, 2 runs (161 atoms): 42 to 43 s each on one H100."]}